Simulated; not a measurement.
{"material": "P2₁ HfZrO₄(10-2) [ferroelectric hafnia (210)] on C2/c Ta₂O₅(100)", "family": "junctions of semiconductors and insulators", "design": {"substrate": "Ta2O5", "film": "HfZrO4 P2_1", "fit": 1}, "method": "One abrupt interface between two stoichiometric slabs in vacuum, at 0 K, with the film strained to the substrate. Indices are on the axes of each space group's standard setting. Each crystal was relaxed beforehand in r²SCAN+rVV10 in VASP. The learned potential PET-MAD ranked its faces and endings, and with D3 chose the arrangement, and but for magnetic metals and some other magnets set the film's thinning and inner displacements and each slab's far face, which DFT holds as they are. r²SCAN+rVV10 in our DFT code (PAW, 480 eV, dipole correction) relaxed up to 6 Å on each side of the interface, and the same atoms of each slab alone, for up to three pairs of endings. The values are those of the pair with the highest work of separation less the cost of its two cuts, which is the potential's less what the bare slabs gain in DFT. Band edges are those of the unstrained bulk crystals in HSE06, plus any spin–orbit shift from r²SCAN in VASP, lined up by the atoms' potentials in each slab's middle, and followed to the interface along any field there.", "check_against_measurements": {"summary": "The valence offsets were compared with published measurements on 103 pairs, whatever face was measured, and the conduction offsets on 40, many of them derived from measured gaps. They were 0.91 and 0.93 eV off (root mean square). Half of the valence offsets were within 0.38 eV, but 19 missed by over 1 eV, and the worst by 3.9 eV. Sorted afterwards, those with a face that is said to be made neutral by a partly filled plane, or with a warning of a field, did no better than predicting no change, and those with a gap of over 6 eV were about 1.2 eV off. The work and the dipole are unchecked. About a fifth of the library was added after this comparison: most of its magnets, ordered alloys and semimetals, every crystal of over 24 atoms, and those with Pr, Nd or a noble gas.", "properties": {"valence offset": {"bar": "missed, with a mean error in a change of 0.92 eV, against a bar of 0.35 and 1.76 for predicting no change", "least_change_taken_as_resolved": "0.95 eV"}, "conduction offset": {"bar": "missed, with a mean error in a change of 0.70 eV, against a bar of 0.35 and 1.42 for predicting no change", "least_change_taken_as_resolved": "0.95 eV"}}}, "known_limit": "Our DFT code often warns that a k-mesh, which is shifted off Γ, lacks the crystal's symmetry. For 107 bulk crystals with that warning, the HSE06 gaps were within 0.1 eV of VASP's. Its effect on the slabs is untested.", "warnings": ["This is the B form of Ta₂O₅, which is made under pressure, and not the form of usual films.", "HfZrO₄ is a small ordered cell, which stands for a crystal whose mixed atoms are usually disordered. Its gap and band edges may differ from a random one's by a few tenths of an eV.", "Nothing tests how far the two crystals would react in time, or whether this interface could be grown. Other faces, endings or oxygen contents can give very different values."], "substrate": {"formula": "Ta2O5", "space_group": "C2/c", "lattice_lengths_A": [12.798, 4.838, 5.511], "face": "(100)", "cells_in_the_ending": 1, "outer_planes_before_relaxing": "O₂, Ta₂ at 0.8 Å, O₂ at 1.2 Å, O₂ at 2.5 Å", "on_the_relaxed_bare_face": "each element's outermost atom lies at a depth of 0.0 Å for O and 0.8 Å for Ta", "hse06_gap_eV": 4.69, "r2scan_rvv10_gap_without_spin_orbit_coupling_eV": 3.68, "spin_orbit_coupling_included": true, "bare_ionisation_energy_eV": 8.86, "bare_electron_affinity_eV": 4.18}, "film": {"formula": "HfZrO4", "space_group": "P2_1", "lattice_lengths_A": [5.039, 5.06, 5.247], "face": "(10-2)", "cells_in_the_ending": 1, "outer_planes_before_relaxing": "HfO, ZrO at 0.3 Å, O₃ at 0.7 Å, O₂ at 1.1 Å", "on_the_relaxed_bare_face": "each element's outermost atom lies at a depth of 0.0 Å for O, 0.4 Å for Hf and 0.6 Å for Zr", "note": "The lattice lengths are the unstrained crystal's, and the bare levels the strained film's.", "hse06_gap_eV": 5.72, "r2scan_rvv10_gap_without_spin_orbit_coupling_eV": 4.6, "spin_orbit_coupling_included": true, "bare_ionisation_energy_eV": 6.47, "bare_electron_affinity_eV": 0.75}, "fit": "1 cell of HfZrO₄(10-2) on 2 of Ta₂O₅(100), with [010] along [010], in 53.3 Å² and 180 atoms; the film is strained by −3.0% and −4.4% in the plane and +2.9% along its normal", "values": {"valence_offset_eV": 0.68, "conduction_offset_eV": 1.71, "work_of_separation_J_per_m2": 2.1, "shortest_distance_across_A": 1.99, "interface_dipole_eV": -1.72, "alignment": "staggered (type II), with the lower conduction edge in Ta₂O₅ and the higher valence edge in HfZrO₄"}, "standard_errors": {}, "definitions": {"valence_offset_eV": "The film's valence edge less the substrate's.", "conduction_offset_eV": "The film's conduction edge less the substrate's.", "work_of_separation_J_per_m2": "The energy to part the interface into two relaxed slabs, with the film still strained.", "shortest_distance_across_A": "The shortest distance between an atom of the substrate and one of the film.", "interface_dipole_eV": "How far joining raises the film's levels against the substrate's, from where a common vacuum level puts them."}, "search": ["the learned potential PET-MAD, with D3's dispersion, relaxed 32 placings, and has a work of separation of 2.10 J/m² for this one", "Ta₂O₅ ends, before relaxing and in one cell of its face, in O₂, Ta₂ at 0.8 Å, O₂ at 1.2 Å, O₂ at 2.5 Å", "HfZrO₄ ends, before relaxing and in one cell of its face, in HfO, ZrO at 0.3 Å, O₃ at 0.7 Å, O₂ at 1.1 Å", "HfZrO₄'s indices are on its ordered cell's axes, and its (10-2) is the (210) face of its parent ferroelectric hafnia", "HfZrO₄ is chiral, and the search may have laid it in either hand"], "other_endings": [], "bonding": "shortest distance across 1.99 Å (O–Ta, the film's atom first); contacts within 1.17 times their covalent radii and 0.7 Å of both atoms' shortest: O–Ta 3.8 per nm² at 1.99–2.00 Å, Zr–O 1.9 per nm² at 2.10 Å, Hf–O 3.8 per nm² at 2.17–2.29 Å", "structure": {"cell_A": [[4.838, 0.0, 0.0], [0.0, 11.022, 0.0], [0.0, 0.0, 51.2]], "symbols": "O O Ta Ta O O O O O O Ta Ta O O O O Ta Ta O O O O O O Ta Ta O O O O Ta Ta O O O O O O Ta Ta O O O O Ta Ta O O O O O O Ta Ta O O O O Ta Ta O O O O O O Ta Ta O O O O Ta Ta O O O O O O Ta Ta O O Hf O Zr O O O O O O Zr O Hf Hf O Zr O O O O O O Zr O Hf Hf O Zr O O O O O O Zr O Hf Hf O Zr O O O O O O Zr O Hf Hf O Zr O O O O O O Zr O Hf Hf O Zr O O O O O O Zr O Hf Hf O Zr O O O O O O Zr O Hf Hf O Zr O O O O O O Zr O Hf", "substrate_atoms": 84, "positions_from_the_learned_potential_A": [[0.14, 5.14, 6.8], [4.69, 2.39, 6.79], [1.07, 3.65, 7.6], [3.75, 0.89, 7.6], [2.27, 2.12, 7.61], [2.56, 4.88, 7.61], [4.34, 0.99, 9.4], [0.49, 3.74, 9.4], [2.7, 2.86, 10.74], [2.14, 0.11, 10.74], [3.64, 1.34, 11.13], [1.2, 4.09, 11.13], [4.49, 5.05, 11.94], [0.35, 2.29, 11.94], [2.77, 1.22, 13.05], [2.07, 3.98, 13.05], [3.61, 4.94, 13.87], [1.23, 2.19, 13.87], [4.56, 3.41, 14.25], [0.27, 0.66, 14.25], [1.96, 2.55, 15.6], [2.88, 5.3, 15.6], [0.27, 4.44, 16.94], [4.56, 1.68, 16.94], [1.23, 2.91, 17.33], [3.61, 0.15, 17.33], [2.07, 1.12, 18.14], [2.77, 3.88, 18.14], [0.35, 2.8, 19.26], [4.48, 0.04, 19.28], [1.22, 0.99, 20.01], [3.66, 3.76, 20.11], [2.12, 4.98, 20.45], [2.7, 2.22, 20.47], [4.31, 4.11, 21.83], [0.48, 1.35, 21.78], [2.74, 0.4, 23.41], [2.26, 3.08, 23.39], [3.6, 4.44, 23.64], [1.16, 1.52, 23.48], [4.69, 2.72, 24.36], [0.38, 5.48, 24.16], [0.14, 10.65, 6.8], [4.69, 7.9, 6.79], [1.07, 9.16, 7.6], [3.75, 6.4, 7.6], [2.27, 7.63, 7.61], [2.56, 10.39, 7.61], [4.34, 6.5, 9.4], [0.49, 9.25, 9.4], [2.7, 8.37, 10.74], [2.14, 5.62, 10.74], [3.64, 6.85, 11.13], [1.2, 9.61, 11.13], [4.49, 10.56, 11.94], [0.35, 7.8, 11.94], [2.77, 6.73, 13.05], [2.07, 9.49, 13.05], [3.61, 10.45, 13.87], [1.23, 7.7, 13.87], [4.56, 8.93, 14.25], [0.27, 6.17, 14.25], [1.96, 8.06, 15.6], [2.88, 10.81, 15.6], [0.27, 9.95, 16.94], [4.56, 7.19, 16.94], [1.23, 8.42, 17.33], [3.61, 5.66, 17.33], [2.07, 6.63, 18.14], [2.77, 9.39, 18.14], [0.33, 8.32, 19.25], [4.48, 5.55, 19.24], [1.21, 6.5, 19.97], [3.67, 9.27, 20.16], [2.13, 10.49, 20.47], [2.67, 7.75, 20.48], [4.24, 9.56, 21.95], [0.36, 6.98, 21.65], [2.72, 6.0, 23.09], [2.38, 8.45, 23.87], [3.75, 9.88, 23.85], [1.09, 6.99, 23.34], [0.11, 8.22, 24.49], [0.42, 10.96, 24.37], [4.17, 8.32, 44.0], [0.92, 7.2, 44.41], [1.43, 2.89, 43.78], [0.53, 1.24, 44.4], [0.25, 4.51, 43.61], [2.67, 4.59, 43.44], [0.51, 9.64, 43.26], [2.93, 9.96, 43.51], [3.18, 2.18, 43.06], [4.19, 0.42, 42.95], [3.41, 7.14, 42.73], [1.46, 6.04, 42.82], [3.89, 3.92, 41.94], [0.79, 2.64, 41.9], [1.73, 9.54, 41.62], [1.02, 7.64, 41.5], [0.47, 0.16, 41.23], [2.9, 0.26, 41.06], [0.36, 5.27, 41.07], [2.75, 5.45, 40.96], [3.52, 8.93, 40.72], [4.04, 7.02, 40.55], [3.36, 2.81, 40.3], [1.64, 1.68, 40.26], [4.07, 10.52, 39.48], [1.09, 9.5, 39.5], [1.62, 5.2, 39.22], [1.01, 3.3, 39.1], [0.4, 6.87, 38.84], [2.84, 6.94, 38.72], [0.42, 0.97, 38.66], [2.82, 1.04, 38.54], [3.46, 4.6, 38.3], [4.04, 2.7, 38.19], [3.47, 9.42, 37.91], [1.61, 8.4, 37.9], [4.03, 6.2, 37.09], [1.05, 5.17, 37.09], [1.62, 0.88, 36.81], [1.05, 9.99, 36.69], [0.4, 2.53, 36.45], [2.84, 2.61, 36.33], [0.42, 7.65, 36.27], [2.82, 7.73, 36.15], [3.46, 0.27, 35.91], [4.04, 9.39, 35.79], [3.47, 5.09, 35.51], [1.61, 4.06, 35.5], [4.03, 1.87, 34.7], [1.05, 0.84, 34.69], [1.62, 7.56, 34.41], [1.05, 5.66, 34.29], [0.4, 9.22, 34.05], [2.84, 9.29, 33.93], [0.42, 3.32, 33.87], [2.82, 3.39, 33.75], [3.46, 6.95, 33.51], [4.04, 5.05, 33.4], [3.47, 0.75, 33.11], [1.61, 10.75, 33.11], [4.03, 8.55, 32.3], [1.05, 7.52, 32.3], [1.62, 3.23, 32.01], [1.05, 1.32, 31.9], [0.4, 4.88, 31.66], [2.84, 4.96, 31.54], [0.42, 10.0, 31.48], [2.82, 10.09, 31.35], [3.42, 2.62, 31.08], [4.05, 0.72, 30.99], [3.48, 7.46, 30.71], [1.65, 6.45, 30.71], [4.06, 4.25, 29.92], [0.95, 3.12, 29.92], [1.63, 9.9, 29.63], [1.03, 8.02, 29.52], [0.38, 0.46, 29.27], [2.83, 0.65, 29.15], [0.5, 5.64, 29.12], [2.9, 5.82, 28.94], [3.37, 9.27, 28.65], [4.15, 7.41, 28.48], [3.25, 3.37, 28.25], [1.58, 2.05, 28.3], [3.93, 10.9, 27.47], [0.86, 9.71, 27.42], [1.83, 5.48, 27.24], [0.85, 3.73, 27.13], [0.53, 6.91, 26.84], [2.91, 7.28, 26.75], [0.34, 1.31, 26.9], [2.74, 1.39, 26.62], [3.05, 4.6, 25.58], [4.01, 2.89, 26.33], [3.22, 9.89, 25.8], [1.61, 8.57, 26.0]], "relaxed_positions_A": [[0.14, 5.14, 6.8], [4.69, 2.39, 6.79], [1.07, 3.65, 7.6], [3.75, 0.89, 7.6], [2.27, 2.12, 7.61], [2.56, 4.88, 7.61], [4.34, 0.99, 9.4], [0.49, 3.74, 9.4], [2.7, 2.86, 10.74], [2.14, 0.11, 10.74], [3.64, 1.34, 11.13], [1.2, 4.09, 11.13], [4.49, 5.05, 11.94], [0.35, 2.29, 11.94], [2.77, 1.22, 13.05], [2.07, 3.98, 13.05], [3.61, 4.94, 13.87], [1.23, 2.19, 13.87], [4.56, 3.41, 14.25], [0.27, 0.66, 14.25], [1.96, 2.55, 15.6], [2.88, 5.3, 15.6], [0.27, 4.44, 16.94], [4.56, 1.68, 16.94], [1.23, 2.91, 17.33], [3.61, 0.15, 17.33], [2.07, 1.12, 18.14], [2.77, 3.88, 18.14], [0.35, 2.8, 19.26], [4.49, 0.04, 19.28], [1.22, 1.01, 20.03], [3.67, 3.77, 20.12], [2.12, 4.99, 20.44], [2.7, 2.24, 20.47], [4.32, 4.11, 21.83], [0.47, 1.36, 21.78], [2.73, 0.39, 23.4], [2.26, 3.08, 23.38], [3.6, 4.45, 23.66], [1.16, 1.53, 23.49], [4.68, 2.73, 24.35], [0.39, 5.48, 24.16], [0.14, 10.65, 6.8], [4.69, 7.9, 6.79], [1.07, 9.16, 7.6], [3.75, 6.4, 7.6], [2.27, 7.63, 7.61], [2.56, 10.39, 7.61], [4.34, 6.5, 9.4], [0.49, 9.25, 9.4], [2.7, 8.37, 10.74], [2.14, 5.62, 10.74], [3.64, 6.85, 11.13], [1.2, 9.61, 11.13], [4.49, 10.56, 11.94], [0.35, 7.8, 11.94], [2.77, 6.73, 13.05], [2.07, 9.49, 13.05], [3.61, 10.45, 13.87], [1.23, 7.7, 13.87], [4.56, 8.93, 14.25], [0.27, 6.17, 14.25], [1.96, 8.06, 15.6], [2.88, 10.81, 15.6], [0.27, 9.95, 16.94], [4.56, 7.19, 16.94], [1.23, 8.42, 17.33], [3.61, 5.66, 17.33], [2.07, 6.63, 18.14], [2.77, 9.39, 18.14], [0.33, 8.33, 19.24], [4.48, 5.55, 19.24], [1.21, 6.51, 19.98], [3.68, 9.28, 20.17], [2.14, 10.5, 20.46], [2.66, 7.77, 20.48], [4.25, 9.56, 21.94], [0.34, 6.97, 21.65], [2.72, 6.0, 23.08], [2.39, 8.45, 23.86], [3.75, 9.88, 23.86], [1.09, 6.99, 23.33], [0.1, 8.22, 24.47], [0.41, 10.97, 24.38], [4.17, 8.32, 44.0], [0.92, 7.2, 44.4], [1.43, 2.89, 43.77], [0.53, 1.24, 44.39], [0.25, 4.51, 43.6], [2.67, 4.59, 43.43], [0.51, 9.64, 43.26], [2.93, 9.96, 43.5], [3.18, 2.18, 43.06], [4.19, 0.42, 42.95], [3.4, 7.14, 42.72], [1.46, 6.04, 42.81], [3.89, 3.92, 41.94], [0.79, 2.64, 41.9], [1.73, 9.54, 41.61], [1.02, 7.64, 41.5], [0.47, 0.16, 41.23], [2.9, 0.26, 41.06], [0.36, 5.27, 41.06], [2.75, 5.45, 40.95], [3.52, 8.93, 40.71], [4.04, 7.02, 40.55], [3.36, 2.81, 40.29], [1.63, 1.68, 40.26], [4.07, 10.51, 39.48], [1.09, 9.5, 39.49], [1.62, 5.2, 39.21], [1.01, 3.3, 39.09], [0.4, 6.87, 38.84], [2.84, 6.94, 38.72], [0.42, 0.97, 38.66], [2.82, 1.04, 38.54], [3.46, 4.6, 38.3], [4.04, 2.7, 38.18], [3.46, 9.42, 37.9], [1.61, 8.4, 37.89], [4.03, 6.2, 37.09], [1.05, 5.17, 37.08], [1.62, 0.88, 36.8], [1.04, 9.99, 36.68], [0.4, 2.53, 36.44], [2.84, 2.61, 36.32], [0.42, 7.65, 36.26], [2.82, 7.73, 36.14], [3.46, 0.27, 35.9], [4.04, 9.39, 35.79], [3.46, 5.09, 35.5], [1.61, 4.06, 35.5], [4.03, 1.86, 34.69], [1.05, 0.84, 34.69], [1.62, 7.56, 34.4], [1.04, 5.66, 34.29], [0.4, 9.22, 34.05], [2.84, 9.29, 33.93], [0.42, 3.32, 33.87], [2.82, 3.39, 33.75], [3.46, 6.95, 33.51], [4.04, 5.05, 33.39], [3.46, 0.75, 33.11], [1.61, 10.74, 33.1], [4.03, 8.55, 32.3], [1.05, 7.52, 32.29], [1.62, 3.22, 32.01], [1.04, 1.32, 31.89], [0.4, 4.88, 31.65], [2.84, 4.96, 31.53], [0.42, 10.0, 31.47], [2.82, 10.08, 31.34], [3.43, 2.63, 31.08], [4.04, 0.72, 30.99], [3.49, 7.45, 30.7], [1.64, 6.44, 30.71], [4.05, 4.25, 29.92], [0.96, 3.13, 29.91], [1.62, 9.9, 29.63], [1.05, 8.02, 29.5], [0.37, 0.46, 29.26], [2.82, 0.66, 29.14], [0.5, 5.64, 29.11], [2.89, 5.81, 28.94], [3.37, 9.28, 28.65], [4.15, 7.41, 28.49], [3.26, 3.36, 28.25], [1.57, 2.05, 28.3], [3.93, 10.9, 27.47], [0.86, 9.71, 27.41], [1.82, 5.49, 27.24], [0.86, 3.73, 27.11], [0.5, 6.92, 26.83], [2.9, 7.29, 26.76], [0.34, 1.32, 26.9], [2.73, 1.39, 26.6], [3.05, 4.61, 25.56], [4.01, 2.89, 26.34], [3.22, 9.88, 25.79], [1.59, 8.57, 26.0]], "largest_force_eV_per_A": 0.029}, "notes_on_the_results": {"warnings": ["In the slab of HfZrO₄, the elements' potentials have shifted from the bulk's by amounts that differ by 0.38 eV, and their mean places its edges."]}, "run_times": ["structure search with the learned potential PET-MAD and D3 (180 atoms): 668 s on 16 vCPUs (AMD EPYC).", "r²SCAN+rVV10 potentials and edges of a bulk crystal in our DFT code, 2 runs (12 to 14 atoms): 9 s each on 16 vCPUs (AMD EPYC, Intel Xeon).", "HSE06 band edges of a bulk crystal in our DFT code, 2 runs (12 to 14 atoms): 10 to 15 s each on 16 vCPUs (AMD EPYC, Intel Xeon).", "r²SCAN+rVV10 relaxation of a slab in our DFT code, 3 runs (84 to 180 atoms): 46 to 609 s each on 16 vCPUs (AMD EPYC).", "r²SCAN+rVV10 single point of a slab in our DFT code, 3 runs (84 to 180 atoms): 49 to 265 s each on 16 vCPUs (AMD EPYC)."]}